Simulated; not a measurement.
{"series": "On the (10-14) face of a dichloride of the CdCl₂ type, a metal atom takes 2 CNCH₃", "what_changes": "the compound", "about": "These values are gathered from the members' own records, and the series may have further members that aren't given here. A pair of members is compared in the methods that have both. The methods disagree on it if two put it in opposite orders, each by more than any stated margin, and it's otherwise too close to tell if one is within that margin. Signs are counted likewise. A percentage is null where the mean size is within the margin. Agreement between methods doesn't show that they're right.", "quantities": [{"quantity": "the energy to take up the last ligand, in eV", "methods_and_checks": ["A model of a step in thermal atomic layer etching. Materials and reagents are varied systematically, so this pair needn't be a known or workable etch. Each value is the energy of its equation's right side less the left, so a large positive one is a very unfavourable step. What isn't in square brackets is a gas. Each gas is the one written molecule, though some would condense or form dimers, as those of Al and Ga do strongly. Plane-wave PAW DFT, with no zero-point terms. Learned potentials proposed the structures, r²SCAN+rVV10 converged them, and any other method is a single point on those. RPBE has no dispersion term, so can put a state that dispersion binds, as it does a large adsorbed molecule, far too high. This sort of step hasn't been checked against measurements on surfaces. With two or more ligands on the atom, one search alone can miss a far lower form. "], "members": [{"member": "MgCl₂", "note": "[Mg with 1 CNCH₃] + CNCH₃ → [Mg with 2 CNCH₃]. With 2 CNCH₃, 1 of the surface's own Cl has gone to a new site, and that state's energy includes this, on which the methods can differ much. By a learned potential, the surface with 2 CNCH₃ on its Mg atom is metastable by about 0.3 eV.", "r²SCAN+rVV10": -0.53, "HSE06-D3(BJ)": -0.52, "rev-vdW-DF2": -0.44, "RPBE": 0.17, "ωB97M-V": -0.52}, {"member": "MnCl₂", "note": "[Mn with 1 CNCH₃] + CNCH₃ → [Mn with 2 CNCH₃]. With 2 CNCH₃, 1 of the surface's own Cl has gone to a new site, and that state's energy includes this, on which the methods can differ much. By a learned potential, the surface with 2 CNCH₃ on its Mn atom is metastable by about 0.3 eV.", "r²SCAN+rVV10": -0.64, "HSE06-D3(BJ)": -0.58, "rev-vdW-DF2": -0.59, "RPBE": 0.02, "ωB97M-V": -0.57}, {"member": "NiCl₂", "note": "[Ni with 1 CNCH₃] + CNCH₃ → [Ni with 2 CNCH₃]. With 2 CNCH₃, 1 of the surface's own Cl has gone to a new site, and that state's energy includes this, on which the methods can differ much.", "r²SCAN+rVV10": -0.76, "HSE06-D3(BJ)": -0.65, "rev-vdW-DF2": -0.72, "RPBE": 0.01, "ωB97M-V": -0.61}], "agreement": {"margin": 0.03, "all methods but RPBE": {"on_each_member's_sign": {"agree": 3, "disagree": 0}, "on_each_pair's_order": {"agree": 3, "disagree": 0}}, "all methods": {"on_each_member's_sign": {"agree": 0, "disagree": 1, "too_close_to_tell": 2}, "on_each_pair's_order": {"agree": 2, "disagree": 0, "too_close_to_tell": 1}}, "HSE06-D3(BJ) against r²SCAN+rVV10": {"on_each_member's_sign": {"agree": 3, "disagree": 0}, "on_each_pair's_order": {"agree": 3, "disagree": 0}, "mean_difference": 0.06, "mean_absolute_difference_as_percent_of_the_mean_size": 9.3, "mean_absolute_difference_in_changes_between_members_as_percent_of_their_mean_size": 43.5}, "rev-vdW-DF2 against r²SCAN+rVV10": {"on_each_member's_sign": {"agree": 3, "disagree": 0}, "on_each_pair's_order": {"agree": 3, "disagree": 0}, "mean_difference": 0.06, "mean_absolute_difference_as_percent_of_the_mean_size": 9.3, "mean_absolute_difference_in_changes_between_members_as_percent_of_their_mean_size": 21.7}, "ωB97M-V against r²SCAN+rVV10": {"on_each_member's_sign": {"agree": 3, "disagree": 0}, "on_each_pair's_order": {"agree": 3, "disagree": 0}, "mean_difference": 0.0767, "mean_absolute_difference_as_percent_of_the_mean_size": 11.9, "mean_absolute_difference_in_changes_between_members_as_percent_of_their_mean_size": 60.9}, "RPBE against r²SCAN+rVV10": {"on_each_member's_sign": {"agree": 0, "disagree": 1, "too_close_to_tell": 2}, "on_each_pair's_order": {"agree": 2, "disagree": 0, "too_close_to_tell": 1}, "mean_difference": 0.71, "mean_absolute_difference_as_percent_of_the_mean_size": 110.4, "mean_absolute_difference_in_changes_between_members_as_percent_of_their_mean_size": 47.8}}}, {"quantity": "the energy for the atom to leave with its ligands, in eV", "methods_and_checks": ["A model of a step in thermal atomic layer etching. Materials and reagents are varied systematically, so this pair needn't be a known or workable etch. Each value is the energy of its equation's right side less the left, so a large positive one is a very unfavourable step. What isn't in square brackets is a gas. Each gas is the one written molecule, though some would condense or form dimers, as those of Al and Ga do strongly. Plane-wave PAW DFT, with no zero-point terms. Learned potentials proposed the structures, r²SCAN+rVV10 converged them, and any other method is a single point on those. RPBE has no dispersion term, so can put a state that dispersion binds, as it does a large adsorbed molecule, far too high. This sort of step hasn't been checked against measurements on surfaces. With two or more ligands on the atom, one search alone can miss a far lower form. "], "members": [{"member": "MgCl₂", "note": "[Mg with 2 CNCH₃] → [vacancy] + MgCl₂(CNCH₃)₂. With 2 CNCH₃, 1 of the surface's own Cl has gone to a new site, and that state's energy includes this, on which the methods can differ much. By a learned potential, the surface with 2 CNCH₃ on its Mg atom is metastable by about 0.3 eV.", "r²SCAN+rVV10": 2.85, "HSE06-D3(BJ)": 2.97, "rev-vdW-DF2": 2.56, "RPBE": 0.84, "ωB97M-V": 2.95}, {"member": "MnCl₂", "note": "[Mn with 2 CNCH₃] → [vacancy] + MnCl₂(CNCH₃)₂. With 2 CNCH₃, 1 of the surface's own Cl has gone to a new site, and that state's energy includes this, on which the methods can differ much. By a learned potential, the surface with 2 CNCH₃ on its Mn atom is metastable by about 0.3 eV.", "r²SCAN+rVV10": 2.5, "HSE06-D3(BJ)": 2.76, "rev-vdW-DF2": 1.99, "RPBE": 0.17, "ωB97M-V": 2.85}, {"member": "NiCl₂", "note": "[Ni with 2 CNCH₃] → [vacancy] + NiCl₂(CNCH₃)₂. With 2 CNCH₃, 1 of the surface's own Cl has gone to a new site, and that state's energy includes this, on which the methods can differ much. In r²SCAN+rVV10 another spin of NiCl₂(CNCH₃)₂ lies within 0.3 eV, which the other methods didn't calculate and may prefer. The Ni ion's spin changes, on which methods differ much.", "r²SCAN+rVV10": 2.54, "HSE06-D3(BJ)": 2.61, "rev-vdW-DF2": 1.56, "RPBE": -0.25, "ωB97M-V": 2.94}], "agreement": {"margin": 0.03, "all methods but RPBE": {"on_each_member's_sign": {"agree": 3, "disagree": 0}, "on_each_pair's_order": {"agree": 1, "disagree": 1, "too_close_to_tell": 1}}, "all methods": {"on_each_member's_sign": {"agree": 2, "disagree": 1}, "on_each_pair's_order": {"agree": 1, "disagree": 1, "too_close_to_tell": 1}}, "HSE06-D3(BJ) against r²SCAN+rVV10": {"on_each_member's_sign": {"agree": 3, "disagree": 0}, "on_each_pair's_order": {"agree": 2, "disagree": 1}, "mean_difference": 0.15, "mean_absolute_difference_as_percent_of_the_mean_size": 5.7, "mean_absolute_difference_in_changes_between_members_as_percent_of_their_mean_size": 54.3}, "rev-vdW-DF2 against r²SCAN+rVV10": {"on_each_member's_sign": {"agree": 3, "disagree": 0}, "on_each_pair's_order": {"agree": 2, "disagree": 1}, "mean_difference": -0.593, "mean_absolute_difference_as_percent_of_the_mean_size": 22.6, "mean_absolute_difference_in_changes_between_members_as_percent_of_their_mean_size": 197.1}, "ωB97M-V against r²SCAN+rVV10": {"on_each_member's_sign": {"agree": 3, "disagree": 0}, "on_each_pair's_order": {"agree": 2, "disagree": 0, "too_close_to_tell": 1}, "mean_difference": 0.283, "mean_absolute_difference_as_percent_of_the_mean_size": 10.8, "mean_absolute_difference_in_changes_between_members_as_percent_of_their_mean_size": 85.7}, "RPBE against r²SCAN+rVV10": {"on_each_member's_sign": {"agree": 2, "disagree": 1}, "on_each_pair's_order": {"agree": 2, "disagree": 1}, "mean_difference": -2.38, "mean_absolute_difference_as_percent_of_the_mean_size": 90.4, "mean_absolute_difference_in_changes_between_members_as_percent_of_their_mean_size": 222.9}}}, {"quantity": "the energy of the whole removal from this site, in eV", "methods_and_checks": ["A model of a step in thermal atomic layer etching. Materials and reagents are varied systematically, so this pair needn't be a known or workable etch. Each value is the energy of its equation's right side less the left, so a large positive one is a very unfavourable step. What isn't in square brackets is a gas. Each gas is the one written molecule, though some would condense or form dimers, as those of Al and Ga do strongly. Plane-wave PAW DFT, with no zero-point terms. Learned potentials proposed the structures, r²SCAN+rVV10 converged them, and any other method is a single point on those. RPBE has no dispersion term, so can put a state that dispersion binds, as it does a large adsorbed molecule, far too high. This sort of step hasn't been checked against measurements on surfaces. With two or more ligands on the atom, one search alone can miss a far lower form. "], "members": [{"member": "MgCl₂", "note": "[surface] + 2 CNCH₃ → [vacancy] + MgCl₂(CNCH₃)₂.", "r²SCAN+rVV10": 1.44, "HSE06-D3(BJ)": 1.57, "rev-vdW-DF2": 1.28, "RPBE": 0.48, "ωB97M-V": 1.59}, {"member": "MnCl₂", "note": "[surface] + 2 CNCH₃ → [vacancy] + MnCl₂(CNCH₃)₂.", "r²SCAN+rVV10": 0.92, "HSE06-D3(BJ)": 1.28, "rev-vdW-DF2": 0.5, "RPBE": -0.33, "ωB97M-V": 1.43}, {"member": "NiCl₂", "note": "[surface] + 2 CNCH₃ → [vacancy] + NiCl₂(CNCH₃)₂. In r²SCAN+rVV10 another spin of NiCl₂(CNCH₃)₂ lies within 0.3 eV, which the other methods didn't calculate and may prefer. The Ni ion's spin changes, on which methods differ much.", "r²SCAN+rVV10": 0.59, "HSE06-D3(BJ)": 0.92, "rev-vdW-DF2": -0.34, "RPBE": -0.99, "ωB97M-V": 1.33}], "agreement": {"margin": 0.03, "all methods but RPBE": {"on_each_member's_sign": {"agree": 2, "disagree": 1}, "on_each_pair's_order": {"agree": 3, "disagree": 0}}, "all methods": {"on_each_member's_sign": {"agree": 1, "disagree": 2}, "on_each_pair's_order": {"agree": 3, "disagree": 0}}, "HSE06-D3(BJ) against r²SCAN+rVV10": {"on_each_member's_sign": {"agree": 3, "disagree": 0}, "on_each_pair's_order": {"agree": 3, "disagree": 0}, "mean_difference": 0.273, "mean_absolute_difference_as_percent_of_the_mean_size": 27.8, "mean_absolute_difference_in_changes_between_members_as_percent_of_their_mean_size": 27.1}, "rev-vdW-DF2 against r²SCAN+rVV10": {"on_each_member's_sign": {"agree": 2, "disagree": 1}, "on_each_pair's_order": {"agree": 3, "disagree": 0}, "mean_difference": -0.503, "mean_absolute_difference_as_percent_of_the_mean_size": 51.2, "mean_absolute_difference_in_changes_between_members_as_percent_of_their_mean_size": 90.6}, "ωB97M-V against r²SCAN+rVV10": {"on_each_member's_sign": {"agree": 3, "disagree": 0}, "on_each_pair's_order": {"agree": 3, "disagree": 0}, "mean_difference": 0.467, "mean_absolute_difference_as_percent_of_the_mean_size": 47.5, "mean_absolute_difference_in_changes_between_members_as_percent_of_their_mean_size": 69.4}, "RPBE against r²SCAN+rVV10": {"on_each_member's_sign": {"agree": 1, "disagree": 2}, "on_each_pair's_order": {"agree": 3, "disagree": 0}, "mean_difference": -1.26, "mean_absolute_difference_as_percent_of_the_mean_size": 128.5, "mean_absolute_difference_in_changes_between_members_as_percent_of_their_mean_size": 72.9}}}, {"quantity": "the energy of the whole removal from the bulk crystal, in eV", "methods_and_checks": ["A model of a step in thermal atomic layer etching. Materials and reagents are varied systematically, so this pair needn't be a known or workable etch. Each value is the energy of its equation's right side less the left, so a large positive one is a very unfavourable step. What isn't in square brackets is a gas. Each gas is the one written molecule, though some would condense or form dimers, as those of Al and Ga do strongly. Plane-wave PAW DFT, with no zero-point terms. Learned potentials proposed the structures, r²SCAN+rVV10 converged them, and any other method is a single point on those. RPBE has no dispersion term, so can put a state that dispersion binds, as it does a large adsorbed molecule, far too high. This sort of step hasn't been checked against measurements on surfaces. With two or more ligands on the atom, one search alone can miss a far lower form. "], "members": [{"member": "MgCl₂", "note": "[Mg's share of the crystal] + 2 CNCH₃ → MgCl₂(CNCH₃)₂.", "r²SCAN+rVV10": 0.76, "HSE06-D3(BJ)": 0.88, "rev-vdW-DF2": 0.63, "RPBE": 0.02, "ωB97M-V": 0.9}, {"member": "MnCl₂", "note": "[Mn's share of the crystal] + 2 CNCH₃ → MnCl₂(CNCH₃)₂.", "r²SCAN+rVV10": 0.4, "HSE06-D3(BJ)": 0.68, "rev-vdW-DF2": 0.08, "RPBE": -0.53, "ωB97M-V": 0.81}, {"member": "NiCl₂", "note": "[Ni's share of the crystal] + 2 CNCH₃ → NiCl₂(CNCH₃)₂. In r²SCAN+rVV10 another spin of NiCl₂(CNCH₃)₂ lies within 0.3 eV, which the other methods didn't calculate and may prefer. The Ni ion's spin changes, on which methods differ much.", "r²SCAN+rVV10": -0.22, "HSE06-D3(BJ)": 0.17, "rev-vdW-DF2": -1.05, "RPBE": -1.49, "ωB97M-V": 0.49}], "agreement": {"margin": 0.03, "all methods but RPBE": {"on_each_member's_sign": {"agree": 2, "disagree": 1}, "on_each_pair's_order": {"agree": 3, "disagree": 0}}, "all methods": {"on_each_member's_sign": {"agree": 0, "disagree": 2, "too_close_to_tell": 1}, "on_each_pair's_order": {"agree": 3, "disagree": 0}}, "HSE06-D3(BJ) against r²SCAN+rVV10": {"on_each_member's_sign": {"agree": 2, "disagree": 1}, "on_each_pair's_order": {"agree": 3, "disagree": 0}, "mean_difference": 0.263, "mean_absolute_difference_as_percent_of_the_mean_size": 57.2, "mean_absolute_difference_in_changes_between_members_as_percent_of_their_mean_size": 27.6}, "rev-vdW-DF2 against r²SCAN+rVV10": {"on_each_member's_sign": {"agree": 3, "disagree": 0}, "on_each_pair's_order": {"agree": 3, "disagree": 0}, "mean_difference": -0.427, "mean_absolute_difference_as_percent_of_the_mean_size": 92.8, "mean_absolute_difference_in_changes_between_members_as_percent_of_their_mean_size": 71.4}, "ωB97M-V against r²SCAN+rVV10": {"on_each_member's_sign": {"agree": 2, "disagree": 1}, "on_each_pair's_order": {"agree": 3, "disagree": 0}, "mean_difference": 0.42, "mean_absolute_difference_as_percent_of_the_mean_size": 91.3, "mean_absolute_difference_in_changes_between_members_as_percent_of_their_mean_size": 58.2}, "RPBE against r²SCAN+rVV10": {"on_each_member's_sign": {"agree": 1, "disagree": 1, "too_close_to_tell": 1}, "on_each_pair's_order": {"agree": 3, "disagree": 0}, "mean_difference": -0.98, "mean_absolute_difference_as_percent_of_the_mean_size": 213.0, "mean_absolute_difference_in_changes_between_members_as_percent_of_their_mean_size": 54.1}}}]}